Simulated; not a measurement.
{"series": "Reactions of NbF5 in the gas: abstraction at Nb–F", "what_changes": "the other molecule", "about": "These values are gathered from the members' own records, and the series may have further members that aren't given here. A pair of members is compared in the methods that have both. The methods disagree on it if two put it in opposite orders, each by more than any stated margin, and it's otherwise too close to tell if one is within that margin. Signs are counted likewise. A percentage is null where the mean size is within the margin. Agreement between methods doesn't show that they're right.", "quantities": [{"quantity": "the reaction's enthalpy at 298 K, in kJ/mol", "methods_and_checks": ["Single points in def2-TZVPD in PySCF, on ωB97X-D3(BJ) structures (or in a few cases ωB97X-V's) that the learned potential OrbMol-v2 proposed, with harmonic thermal terms. Each is one reaction of free molecules in the gas, which was listed by rule, and the pair may react faster in another way. Against measurements on small molecules, ωB97M-V missed three of our five marks. Its reaction enthalpies are off by 7 kJ/mol on average (8%) in 27 cases with no transition metal, which passed, and by 20 (24%) in 14 with one, which missed. Its 16 rates of abstraction are off threefold on average, which passed. Its 12 other rates are off twentyfold, and their changes between like cases by 106%, which missed. The worst are its only two of transition metals: Ti(NMe2)4 with NH3 is ten million times too slow, for no known reason, and Fe(CO)4 with H2, which changes spin, 20,000 times too fast. Its 20 activation energies are off by 7 kJ/mol (42%), which missed. In that order CCSD(T), which lacks that Ti case, is off by 6%, 16%, elevenfold, eightfold and 21%. Four more cases have no calculated rate. Nearly all the rates are of silanes and germanes, and none is of Mo, W, Ru, Rh or Ir, nor of an exchange between centres, a silylation, an addition to an oxo or a transfer of O."], "members": [{"member": "NbF5 + CH3 → NbF4 + CH3F", "ωB97M-V": 41.5, "PW6B95-D3(BJ)": 41.1, "PBE0-D3(BJ)": 49.3, "r²SCAN-D4": 95.2}, {"member": "NbF5 + GeH3 → NbF4 + GeH3F", "ωB97M-V": -22.0, "PW6B95-D3(BJ)": -20.9, "PBE0-D3(BJ)": -11.9, "r²SCAN-D4": 19.1}, {"member": "NbF5 + H → NbF4 + HF", "ωB97M-V": -55.5, "PW6B95-D3(BJ)": -52.2, "PBE0-D3(BJ)": -46.5, "r²SCAN-D4": -14.9}, {"member": "NbF5 + SiCl3 → NbF4 + SiCl3F", "ωB97M-V": -141.9, "PW6B95-D3(BJ)": -124.8, "PBE0-D3(BJ)": -115.3, "r²SCAN-D4": -88.1}, {"member": "NbF5 + SiH3 → NbF4 + SiH3F", "note": "Its own record has doubts.", "ωB97M-V": -124.2, "PW6B95-D3(BJ)": -115.0, "PBE0-D3(BJ)": -101.2, "r²SCAN-D4": -71.0}], "agreement": {"margin": 4.0, "all methods": {"on_each_member's_sign": {"agree": 4, "disagree": 1}, "on_each_pair's_order": {"agree": 10, "disagree": 0}}, "PW6B95-D3(BJ) against ωB97M-V": {"on_each_member's_sign": {"agree": 5, "disagree": 0}, "on_each_pair's_order": {"agree": 10, "disagree": 0}, "mean_difference": 6.06, "mean_absolute_difference_as_percent_of_the_mean_size": 8.1, "mean_absolute_difference_in_changes_between_members_as_percent_of_their_mean_size": 9.2}, "PBE0-D3(BJ) against ωB97M-V": {"on_each_member's_sign": {"agree": 5, "disagree": 0}, "on_each_pair's_order": {"agree": 10, "disagree": 0}, "mean_difference": 15.3, "mean_absolute_difference_as_percent_of_the_mean_size": 19.9, "mean_absolute_difference_in_changes_between_members_as_percent_of_their_mean_size": 11.0}, "r²SCAN-D4 against ωB97M-V": {"on_each_member's_sign": {"agree": 4, "disagree": 1}, "on_each_pair's_order": {"agree": 10, "disagree": 0}, "mean_difference": 48.5, "mean_absolute_difference_as_percent_of_the_mean_size": 62.9, "mean_absolute_difference_in_changes_between_members_as_percent_of_their_mean_size": 8.3}}}, {"quantity": "the enthalpy of the fastest path's highest saddle over the free reactants at 298 K, in kJ/mol", "methods_and_checks": ["Single points in def2-TZVPD in PySCF, on ωB97X-D3(BJ) structures (or in a few cases ωB97X-V's) that the learned potential OrbMol-v2 proposed, with harmonic thermal terms. Each is one reaction of free molecules in the gas, which was listed by rule, and the pair may react faster in another way. Against measurements on small molecules, ωB97M-V missed three of our five marks. Its reaction enthalpies are off by 7 kJ/mol on average (8%) in 27 cases with no transition metal, which passed, and by 20 (24%) in 14 with one, which missed. Its 16 rates of abstraction are off threefold on average, which passed. Its 12 other rates are off twentyfold, and their changes between like cases by 106%, which missed. The worst are its only two of transition metals: Ti(NMe2)4 with NH3 is ten million times too slow, for no known reason, and Fe(CO)4 with H2, which changes spin, 20,000 times too fast. Its 20 activation energies are off by 7 kJ/mol (42%), which missed. In that order CCSD(T), which lacks that Ti case, is off by 6%, 16%, elevenfold, eightfold and 21%. Four more cases have no calculated rate. Nearly all the rates are of silanes and germanes, and none is of Mo, W, Ru, Rh or Ir, nor of an exchange between centres, a silylation, an addition to an oxo or a transfer of O."], "members": [{"member": "NbF5 + CH3 → NbF4 + CH3F", "ωB97M-V": 103.5, "PW6B95-D3(BJ)": 80.2, "PBE0-D3(BJ)": 87.1, "r²SCAN-D4": 81.4}, {"member": "NbF5 + GeH3 → NbF4 + GeH3F", "ωB97M-V": 13.0, "PW6B95-D3(BJ)": 1.6, "PBE0-D3(BJ)": 7.3, "r²SCAN-D4": 6.6}, {"member": "NbF5 + H → NbF4 + HF", "ωB97M-V": 59.5, "PW6B95-D3(BJ)": 51.8, "PBE0-D3(BJ)": 50.6, "r²SCAN-D4": 38.4}, {"member": "NbF5 + SiCl3 → NbF4 + SiCl3F", "ωB97M-V": 6.5, "PW6B95-D3(BJ)": 0.9, "PBE0-D3(BJ)": 5.0, "r²SCAN-D4": 1.3}, {"member": "NbF5 + SiH3 → NbF4 + SiH3F", "note": "Its own record has doubts.", "ωB97M-V": -0.8, "PW6B95-D3(BJ)": -9.1, "PBE0-D3(BJ)": -4.1, "r²SCAN-D4": -4.5}], "agreement": {"margin": 4.0, "all methods": {"on_each_member's_sign": {"agree": 2, "disagree": 0, "too_close_to_tell": 3}, "on_each_pair's_order": {"agree": 9, "disagree": 0, "too_close_to_tell": 1}}, "PW6B95-D3(BJ) against ωB97M-V": {"on_each_member's_sign": {"agree": 2, "disagree": 0, "too_close_to_tell": 3}, "on_each_pair's_order": {"agree": 9, "disagree": 0, "too_close_to_tell": 1}, "mean_difference": -11.3, "mean_absolute_difference_as_percent_of_the_mean_size": 30.7, "mean_absolute_difference_in_changes_between_members_as_percent_of_their_mean_size": 14.9}, "PBE0-D3(BJ) against ωB97M-V": {"on_each_member's_sign": {"agree": 4, "disagree": 0, "too_close_to_tell": 1}, "on_each_pair's_order": {"agree": 9, "disagree": 0, "too_close_to_tell": 1}, "mean_difference": -7.16, "mean_absolute_difference_as_percent_of_the_mean_size": 19.5, "mean_absolute_difference_in_changes_between_members_as_percent_of_their_mean_size": 13.5}, "r²SCAN-D4 against ωB97M-V": {"on_each_member's_sign": {"agree": 3, "disagree": 0, "too_close_to_tell": 2}, "on_each_pair's_order": {"agree": 10, "disagree": 0}, "mean_difference": -11.7, "mean_absolute_difference_as_percent_of_the_mean_size": 31.9, "mean_absolute_difference_in_changes_between_members_as_percent_of_their_mean_size": 20.1}}}]}